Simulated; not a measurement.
{"material": "I4/mmm Bi₂O₂Se(103) on C2/c SnNb₂O₆(11-1)", "family": "junctions of semiconductors and insulators", "design": {"substrate": "SnNb2O6", "film": "Bi2O2Se", "fit": 1}, "method": "One abrupt interface between two stoichiometric slabs in vacuum, at 0 K, with the film strained to the substrate. Indices are on the axes of each space group's standard setting. Each crystal was relaxed beforehand in r²SCAN+rVV10 in VASP. The learned potential PET-MAD ranked its faces and endings, and with D3 chose the arrangement, and but for magnetic metals and some other magnets set the film's thinning and inner displacements and each slab's far face, which DFT holds as they are. r²SCAN+rVV10 in our DFT code (PAW, 480 eV, dipole correction) relaxed up to 6 Å on each side of the interface, and the same atoms of each slab alone, for up to three pairs of endings. The values are those of the pair with the highest work of separation less the cost of its two cuts, which is the potential's less what the bare slabs gain in DFT. Band edges are those of the unstrained bulk crystals in HSE06, plus any spin–orbit shift, lined up by the atoms' potentials in each slab's middle, and followed to the interface along any field there. The spin–orbit shifts of Bi₂O₂Se are HSE06's own, on that build. They're how far the whole zone's edges move, against the mean potential, when the coupling is turned on. The spin–orbit shifts of SnNb₂O₆ are from r²SCAN in VASP.", "check_against_measurements": {"summary": "The valence offsets were compared with published measurements on 103 pairs, whatever face was measured, and the conduction offsets on 40, many of them derived from measured gaps. They were 0.91 and 0.93 eV off (root mean square). Half of the valence offsets were within 0.38 eV, but 19 missed by over 1 eV, and the worst by 3.9 eV. Sorted afterwards, those with a face that is said to be made neutral by a partly filled plane, or with a warning of a field, did no better than predicting no change, and those with a gap of over 6 eV were about 1.2 eV off. The work and the dipole are unchecked. About a fifth of the library was added after this comparison: most of its magnets, ordered alloys and semimetals, every crystal of over 24 atoms, and those with Pr, Nd or a noble gas.", "properties": {"valence offset": {"bar": "missed, with a mean error in a change of 0.92 eV, against a bar of 0.35 and 1.76 for predicting no change", "least_change_taken_as_resolved": "0.95 eV"}, "conduction offset": {"bar": "missed, with a mean error in a change of 0.70 eV, against a bar of 0.35 and 1.42 for predicting no change", "least_change_taken_as_resolved": "0.95 eV"}}}, "known_limit": "Our DFT code often warns that a k-mesh, which is shifted off Γ, lacks the crystal's symmetry. For 107 bulk crystals with that warning, the HSE06 gaps were within 0.1 eV of VASP's. Its effect on the slabs is untested.", "warnings": ["Nothing tests how far the two crystals would react in time, or whether this interface could be grown. Other faces, endings or oxygen contents can give very different values."], "caution": "Some of these results are doubtful; see the notes after them.", "substrate": {"formula": "SnNb2O6", "space_group": "C2/c", "lattice_lengths_A": [17.081, 4.876, 5.55], "face": "(11-1)", "cells_in_the_ending": 1, "outer_planes_before_relaxing": "SnO₂, Nb₂O₂ at 0.9 Å, O at 1.1 Å, O at 1.5 Å (the cut goes through a plane of Sn₂O₂, and leaves it partly filled, with SnO₂)", "on_the_relaxed_bare_face": "each element's outermost atom lies at a depth of 0.0 Å for Sn, 0.2 Å for O and 0.9 Å for Nb", "hse06_gap_eV": 2.48, "r2scan_rvv10_gap_without_spin_orbit_coupling_eV": 1.91, "spin_orbit_coupling_included": true, "bare_ionisation_energy_eV": 6.15, "bare_electron_affinity_eV": 3.67}, "film": {"formula": "Bi2O2Se", "space_group": "I4/mmm", "lattice_lengths_A": [3.884, 3.884, 12.224], "face": "(103)", "cells_in_the_ending": 1, "outer_planes_before_relaxing": "O, BiSe at 0.6 Å, Bi at 0.9 Å, O at 1.4 Å", "on_the_relaxed_bare_face": "each element's outermost atom lies at a depth of 0.0 Å for O, 0.6 Å for Bi and 0.9 Å for Se", "note": "The lattice lengths are the unstrained crystal's, and the bare levels the strained film's.", "hse06_gap_eV": 0.86, "r2scan_rvv10_gap_without_spin_orbit_coupling_eV": 0.85, "spin_orbit_coupling_included": true, "bare_ionisation_energy_eV": 5.58, "bare_electron_affinity_eV": 4.72}, "fit": "2 cells of Bi₂O₂Se(103) on 1 of SnNb₂O₆(11-1), with [010] along [011], in 64.4 Å² and 188 atoms; the film is strained by +3.2% and −5.0% in the plane and +1.0% along its normal", "values": {"valence_offset_eV": -0.26, "conduction_offset_eV": -1.88, "work_of_separation_J_per_m2": 0.91, "shortest_distance_across_A": 2.05, "interface_dipole_eV": -0.83, "alignment": "staggered (type II), with the lower conduction edge in Bi₂O₂Se and the higher valence edge in SnNb₂O₆"}, "standard_errors": {}, "definitions": {"valence_offset_eV": "The film's valence edge less the substrate's.", "conduction_offset_eV": "The film's conduction edge less the substrate's.", "work_of_separation_J_per_m2": "The energy to part the interface into two relaxed slabs, with the film still strained.", "shortest_distance_across_A": "The shortest distance between an atom of the substrate and one of the film.", "interface_dipole_eV": "How far joining raises the film's levels against the substrate's, from where a common vacuum level puts them."}, "search": ["the learned potential PET-MAD, with D3's dispersion, relaxed 32 placings, and has a work of separation of 0.92 J/m² for this one", "SnNb₂O₆ ends, before relaxing and in one cell of its face, in SnO₂, Nb₂O₂ at 0.9 Å, O at 1.1 Å, O at 1.5 Å (the cut goes through a plane of Sn₂O₂, and leaves it partly filled, with SnO₂)", "Bi₂O₂Se ends, before relaxing and in one cell of its face, in O, BiSe at 0.6 Å, Bi at 0.9 Å, O at 1.4 Å"], "other_endings": [], "bonding": "shortest distance across 2.05 Å (O–Nb, the film's atom first); contacts within 1.17 times their covalent radii and 0.7 Å of both atoms' shortest: O–Nb 3.1 per nm² at 2.05–2.22 Å, Bi–O 1.6 per nm² at 2.27 Å", "structure": {"cell_A": [[7.388, 0.0, 0.0], [-1.722, 8.713, 0.0], [0.0, 0.0, 57.6]], "symbols": "Sn O O Nb O Nb O O O O O O Nb O Nb O O Sn Sn O O Nb O Nb O O O O O O Nb O Nb O O Sn Sn O O Nb O Nb O O O O O O Nb O Nb O O Sn Sn O O Nb O Nb O O O O O O Nb O Nb O O Sn Sn O O Nb O Nb O O O O O O Nb O Nb O O Sn Sn O O Nb O Nb O O O O O O Nb O Nb O O Sn O Bi Se Bi O O Bi Se Bi O O Bi Se Bi O O Bi Se Bi O O Bi Se Bi O O Bi Se Bi O O Bi Se Bi O O Bi Se Bi O O Bi Se Bi O O Bi Se Bi O O Bi Se Bi O O Bi Se Bi O O Bi Se Bi O O Bi Se Bi O O Bi Se Bi O O Bi Se Bi O", "substrate_atoms": 108, "positions_from_the_learned_potential_A": [[-0.9, 4.81, 6.83], [-0.81, 8.34, 6.85], [4.88, 6.21, 6.94], [4.71, 7.95, 7.56], [1.29, 2.57, 7.62], [0.8, 7.89, 7.77], [5.9, 1.18, 7.78], [2.58, 7.84, 7.19], [0.3, 6.14, 8.17], [6.21, 3.95, 8.71], [3.73, 2.64, 9.07], [2.45, 0.32, 9.2], [5.52, 2.26, 9.28], [5.07, 7.7, 9.29], [1.73, 2.38, 9.27], [1.55, 4.15, 9.98], [0.04, 1.56, 10.03], [-0.12, 5.37, 10.29], [3.43, 5.43, 10.36], [4.99, 0.6, 10.51], [1.77, 6.84, 10.54], [1.59, 8.61, 11.21], [5.58, 3.13, 11.21], [5.21, 8.64, 11.26], [2.57, 1.82, 11.44], [-0.41, 8.17, 11.44], [4.39, 7.05, 11.86], [3.14, 4.58, 12.31], [0.52, 3.44, 12.7], [6.7, 1.05, 12.79], [2.3, 3.02, 12.94], [1.97, 8.46, 12.98], [5.93, 3.03, 13.01], [5.74, 4.83, 13.53], [4.23, 2.29, 13.64], [4.05, 6.15, 13.83], [0.26, 6.17, 13.95], [1.8, 1.32, 14.14], [-1.43, 7.5, 14.25], [0.1, 0.58, 14.78], [2.34, 3.86, 14.8], [3.73, 0.6, 14.85], [6.72, 2.57, 14.99], [5.51, 0.18, 15.08], [1.17, 7.75, 15.47], [-0.08, 5.31, 15.9], [4.69, 4.17, 16.29], [3.48, 1.78, 16.38], [6.47, 3.75, 16.53], [0.47, 0.48, 16.58], [2.71, 3.76, 16.6], [2.52, 5.56, 17.12], [1.01, 3.02, 17.24], [0.84, 6.88, 17.42], [4.43, 6.9, 17.54], [5.97, 2.05, 17.73], [2.74, 8.23, 17.84], [4.27, 1.31, 18.37], [-0.88, 4.59, 18.39], [0.52, 1.32, 18.44], [3.5, 3.3, 18.58], [2.29, 0.9, 18.67], [5.34, 8.47, 19.06], [4.09, 6.04, 19.49], [1.47, 4.89, 19.88], [0.26, 2.5, 19.97], [3.25, 4.47, 20.12], [4.64, 1.21, 20.17], [-0.51, 4.49, 20.19], [-0.7, 6.29, 20.71], [5.18, 3.75, 20.83], [5.0, 7.61, 21.01], [1.21, 7.63, 21.13], [2.75, 2.78, 21.32], [1.25, 0.24, 21.43], [1.06, 2.04, 21.96], [3.29, 5.32, 21.98], [4.69, 2.05, 22.03], [0.29, 4.02, 22.17], [6.46, 1.63, 22.26], [3.89, 0.45, 22.64], [0.85, 6.74, 23.08], [5.63, 5.6, 23.48], [4.41, 3.22, 23.56], [0.02, 5.17, 23.71], [1.48, 1.94, 23.72], [3.69, 5.16, 23.75], [3.47, 6.94, 24.39], [1.98, 4.46, 24.43], [1.81, 8.34, 24.6], [5.33, 8.41, 24.64], [-0.49, 3.47, 24.94], [5.4, 0.92, 25.07], [5.26, 2.7, 25.75], [0.09, 6.01, 25.57], [1.5, 2.84, 25.62], [4.52, 4.74, 25.85], [3.26, 2.39, 25.93], [0.7, 1.15, 26.04], [5.0, 7.65, 26.81], [2.53, 6.22, 27.26], [1.13, 3.85, 27.17], [4.39, 5.95, 27.27], [5.6, 2.54, 27.48], [0.61, 5.89, 27.33], [0.28, 7.66, 27.78], [6.17, 5.41, 28.05], [0.54, 0.4, 27.96], [6.27, 2.1, 50.77], [6.27, 4.41, 50.18], [4.45, 6.9, 49.92], [4.45, 1.26, 49.86], [4.43, 3.4, 49.32], [6.27, 4.78, 47.99], [-1.11, 7.08, 47.58], [6.22, 1.15, 47.31], [4.43, 3.9, 46.96], [4.44, 6.09, 46.5], [-1.09, 7.63, 45.19], [4.34, 1.18, 44.64], [6.25, 3.93, 44.45], [4.45, 6.67, 44.25], [6.19, 0.22, 43.71], [4.36, 1.68, 42.35], [4.38, 3.95, 41.81], [-1.1, 6.69, 41.61], [6.21, 0.73, 41.42], [6.23, 2.99, 40.87], [4.4, 4.45, 39.51], [4.42, 6.71, 38.97], [4.35, 0.74, 38.77], [6.25, 3.49, 38.58], [-1.11, 5.75, 38.03], [4.44, 7.21, 36.67], [6.18, 0.76, 36.13], [4.39, 3.51, 35.93], [-1.1, 6.26, 35.74], [-1.08, 8.52, 35.19], [6.21, 1.33, 33.89], [6.21, 3.54, 33.35], [4.45, 6.25, 33.0], [0.68, 0.36, 32.88], [4.4, 2.59, 32.33], [6.19, 4.02, 30.8], [6.18, 6.07, 30.22], [6.1, 0.48, 30.51], [4.45, 2.62, 30.03], [4.12, 5.71, 29.28], [2.58, 2.1, 50.77], [2.58, 4.41, 50.18], [0.75, 6.9, 49.92], [0.75, 1.26, 49.86], [0.73, 3.4, 49.32], [2.58, 4.78, 47.99], [2.58, 7.08, 47.58], [2.52, 1.15, 47.31], [0.74, 3.9, 46.96], [0.75, 6.09, 46.5], [2.6, 7.63, 45.19], [0.65, 1.18, 44.64], [2.55, 3.93, 44.45], [0.76, 6.67, 44.25], [2.5, 0.22, 43.71], [0.67, 1.68, 42.35], [0.69, 3.95, 41.81], [2.59, 6.69, 41.61], [2.52, 0.73, 41.42], [2.54, 2.99, 40.87], [0.71, 4.45, 39.51], [0.73, 6.71, 38.97], [0.66, 0.74, 38.77], [2.56, 3.49, 38.58], [2.58, 5.75, 38.03], [0.75, 7.21, 36.67], [2.49, 0.76, 36.13], [0.7, 3.51, 35.93], [2.6, 6.26, 35.74], [2.62, 8.52, 35.19], [2.48, 1.34, 33.87], [2.54, 3.57, 33.28], [0.66, 6.28, 33.08], [4.35, 0.33, 32.89], [0.66, 2.66, 32.31], [2.56, 4.09, 31.02], [2.5, 6.28, 30.67], [2.52, 0.54, 30.51], [0.78, 3.11, 30.08], [0.86, 5.42, 29.48]], "relaxed_positions_A": [[-0.9, 4.81, 6.83], [-0.81, 8.34, 6.85], [4.88, 6.21, 6.94], [4.71, 7.95, 7.56], [1.29, 2.57, 7.62], [0.8, 7.89, 7.77], [5.9, 1.18, 7.78], [2.58, 7.84, 7.19], [0.3, 6.14, 8.17], [6.21, 3.95, 8.71], [3.73, 2.64, 9.07], [2.45, 0.32, 9.2], [5.52, 2.26, 9.28], [5.07, 7.7, 9.29], [1.73, 2.38, 9.27], [1.55, 4.15, 9.98], [0.04, 1.56, 10.03], [-0.12, 5.37, 10.29], [3.43, 5.43, 10.36], [4.99, 0.6, 10.51], [1.77, 6.84, 10.54], [1.59, 8.61, 11.21], [5.58, 3.13, 11.21], [5.21, 8.64, 11.26], [2.57, 1.82, 11.44], [-0.41, 8.17, 11.44], [4.39, 7.05, 11.86], [3.14, 4.58, 12.31], [0.52, 3.44, 12.7], [6.7, 1.05, 12.79], [2.3, 3.02, 12.94], [1.97, 8.46, 12.98], [5.93, 3.03, 13.01], [5.74, 4.83, 13.53], [4.23, 2.29, 13.64], [4.05, 6.15, 13.83], [0.26, 6.17, 13.95], [1.8, 1.32, 14.14], [-1.43, 7.5, 14.25], [0.1, 0.58, 14.78], [2.34, 3.86, 14.8], [3.73, 0.6, 14.85], [6.72, 2.57, 14.99], [5.51, 0.18, 15.08], [1.17, 7.75, 15.47], [-0.08, 5.31, 15.9], [4.69, 4.17, 16.29], [3.48, 1.78, 16.38], [6.47, 3.75, 16.53], [0.47, 0.48, 16.58], [2.71, 3.76, 16.6], [2.52, 5.56, 17.12], [1.01, 3.02, 17.24], [0.84, 6.88, 17.42], [4.43, 6.9, 17.54], [5.97, 2.05, 17.73], [2.74, 8.23, 17.84], [4.27, 1.31, 18.37], [-0.88, 4.59, 18.39], [0.52, 1.32, 18.44], [3.5, 3.3, 18.58], [2.29, 0.9, 18.67], [5.34, 8.47, 19.06], [4.09, 6.04, 19.49], [1.47, 4.89, 19.88], [0.26, 2.5, 19.97], [3.25, 4.47, 20.12], [4.64, 1.21, 20.17], [-0.51, 4.49, 20.19], [-0.7, 6.29, 20.71], [5.18, 3.75, 20.83], [5.0, 7.61, 21.01], [1.21, 7.63, 21.13], [2.75, 2.78, 21.32], [1.25, 0.24, 21.43], [1.06, 2.04, 21.96], [3.29, 5.32, 21.98], [4.69, 2.05, 22.03], [0.29, 4.02, 22.17], [6.46, 1.63, 22.26], [3.87, 0.46, 22.65], [0.88, 6.73, 23.08], [5.64, 5.61, 23.47], [4.41, 3.22, 23.56], [0.03, 5.18, 23.72], [1.47, 1.95, 23.72], [3.7, 5.16, 23.75], [3.49, 6.93, 24.42], [1.99, 4.46, 24.43], [1.83, 8.34, 24.61], [5.35, 8.41, 24.62], [-0.48, 3.49, 24.94], [5.41, 0.93, 25.04], [5.27, 2.7, 25.74], [0.1, 6.02, 25.57], [1.51, 2.84, 25.61], [4.52, 4.73, 25.84], [3.28, 2.38, 25.93], [0.69, 1.16, 26.04], [5.0, 7.65, 26.82], [2.54, 6.21, 27.31], [1.14, 3.84, 27.17], [4.41, 5.95, 27.26], [5.61, 2.53, 27.47], [0.63, 5.88, 27.33], [0.26, 7.62, 27.84], [6.17, 5.38, 28.04], [0.55, 0.41, 27.95], [6.28, 2.13, 50.8], [6.28, 4.44, 50.2], [4.45, 6.93, 49.95], [4.45, 1.29, 49.88], [4.44, 3.43, 49.35], [6.28, 4.81, 48.02], [-1.1, 7.11, 47.6], [6.23, 1.18, 47.34], [4.44, 3.93, 46.99], [4.45, 6.12, 46.52], [-1.08, 7.66, 45.21], [4.35, 1.21, 44.67], [6.25, 3.96, 44.47], [4.46, 6.7, 44.28], [6.2, 0.25, 43.73], [4.37, 1.71, 42.37], [4.39, 3.98, 41.83], [-1.09, 6.72, 41.63], [6.22, 0.76, 41.44], [6.24, 3.02, 40.9], [4.41, 4.48, 39.54], [4.43, 6.74, 38.99], [4.36, 0.78, 38.8], [6.26, 3.52, 38.6], [-1.11, 5.79, 38.06], [4.45, 7.25, 36.7], [6.19, 0.8, 36.15], [4.4, 3.54, 35.96], [-1.09, 6.29, 35.77], [-1.07, 8.55, 35.22], [6.22, 1.37, 33.9], [6.21, 3.56, 33.33], [4.44, 6.3, 33.0], [0.69, 0.37, 32.92], [4.4, 2.62, 32.32], [6.2, 4.04, 30.83], [6.19, 6.07, 30.2], [6.14, 0.53, 30.52], [4.46, 2.63, 30.02], [4.14, 5.7, 29.27], [2.58, 2.13, 50.8], [2.59, 4.44, 50.2], [0.76, 6.93, 49.95], [0.76, 1.29, 49.88], [0.74, 3.43, 49.35], [2.59, 4.81, 48.02], [2.59, 7.11, 47.6], [2.53, 1.18, 47.34], [0.75, 3.93, 46.99], [0.76, 6.12, 46.52], [2.61, 7.66, 45.21], [0.66, 1.21, 44.67], [2.56, 3.96, 44.47], [0.77, 6.7, 44.28], [2.51, 0.25, 43.73], [0.68, 1.71, 42.37], [0.7, 3.98, 41.83], [2.6, 6.72, 41.63], [2.53, 0.76, 41.44], [2.55, 3.02, 40.9], [0.72, 4.48, 39.54], [0.74, 6.74, 38.99], [0.67, 0.78, 38.8], [2.57, 3.52, 38.6], [2.59, 5.79, 38.06], [0.76, 7.25, 36.7], [2.5, 0.8, 36.15], [0.71, 3.54, 35.96], [2.61, 6.29, 35.77], [2.63, 8.55, 35.22], [2.5, 1.37, 33.89], [2.54, 3.57, 33.27], [0.68, 6.33, 33.08], [4.37, 0.35, 32.92], [0.66, 2.69, 32.34], [2.55, 4.1, 31.02], [2.5, 6.26, 30.63], [2.54, 0.59, 30.52], [0.77, 3.07, 30.09], [0.85, 5.4, 29.48]], "largest_force_eV_per_A": 0.028}, "notes_on_the_results": {"warnings": ["SnNb₂O₆'s bare levels, and so the dipole, are those of its partly filled plane, and may be far from a real surface's. So may the line-up, where the crystals hardly bond.", "The comparison with measurements had no search of the whole zone, and took every spin–orbit shift from r²SCAN, so it doesn't test how the edges of Bi₂O₂Se are found here."]}, "run_times": ["structure search with the learned potential PET-MAD and D3 (188 atoms): 398 s on 16 vCPUs (AMD EPYC).", "r²SCAN+rVV10 potentials and edges of a bulk crystal in our DFT code, 2 runs (5 to 18 atoms): 5 to 25 s each on 16 vCPUs (AMD EPYC, Intel Xeon).", "HSE06 band edges of a bulk crystal in our DFT code (18 atoms): 12 s on 60 vCPUs (AMD EPYC).", "HSE06 band edges of a bulk crystal in our DFT code (5 atoms): 6 s on 16 vCPUs (AMD EPYC).", "r²SCAN+rVV10 relaxation of a slab in our DFT code, 3 runs (80 to 188 atoms): 60 to 429 s each on 16 vCPUs (AMD EPYC).", "r²SCAN+rVV10 single point of a slab in our DFT code (188 atoms): 605 s on 60 vCPUs (AMD EPYC).", "r²SCAN+rVV10 single point of a slab in our DFT code, 2 runs (80 to 108 atoms): 101 to 120 s each on 16 vCPUs (AMD EPYC).", "HSE06 band edges of SnNb₂O₆, at listed points and over the zone, in our DFT code (18 atoms): 18 s on 16 vCPUs (AMD EPYC).", "HSE06 band edges of Bi₂O₂Se, at listed points and over the zone, in our DFT code (5 atoms): 14 s on 16 vCPUs (AMD EPYC).", "HSE06 band edges of Bi₂O₂Se over the zone, without and with spin–orbit coupling, each started from r²SCAN, in our DFT code (5 atoms): 34 s on 16 vCPUs (Intel Xeon)."]}